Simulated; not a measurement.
{"material": "Pm-3m SrTiO₃(100) on P4/nmm BiOF(001)", "family": "junctions of semiconductors and insulators", "design": {"substrate": "BiOF", "film": "SrTiO3", "fit": 1}, "method": "One abrupt interface between two stoichiometric slabs in vacuum, at 0 K, with the film strained to the substrate. Indices are on the axes of each space group's standard setting. Each crystal was relaxed beforehand in r²SCAN+rVV10 in VASP. The learned potential PET-MAD ranked its faces and endings, and with D3 chose the arrangement, and but for magnetic metals and some other magnets set the film's thinning and inner displacements and each slab's far face, which DFT holds as they are. r²SCAN+rVV10 in our DFT code (PAW, 480 eV, dipole correction) relaxed up to 6 Å on each side of the interface, and the same atoms of each slab alone, for up to three pairs of endings. The values are those of the pair with the highest work of separation less the cost of its two cuts, which is the potential's less what the bare slabs gain in DFT. Band edges are those of the unstrained bulk crystals in HSE06, plus any spin–orbit shift, lined up by the atoms' potentials in each slab's middle, and followed to the interface along any field there. The spin–orbit shifts of BiOF are HSE06's own, on that build. They're how far the whole zone's edges move, against the mean potential, when the coupling is turned on. The spin–orbit shifts of SrTiO₃ are from r²SCAN in VASP.", "check_against_measurements": {"summary": "The valence offsets were compared with published measurements on 103 pairs, whatever face was measured, and the conduction offsets on 40, many of them derived from measured gaps. They were 0.91 and 0.93 eV off (root mean square). Half of the valence offsets were within 0.38 eV, but 19 missed by over 1 eV, and the worst by 3.9 eV. Sorted afterwards, those with a face that is said to be made neutral by a partly filled plane, or with a warning of a field, did no better than predicting no change, and those with a gap of over 6 eV were about 1.2 eV off. The work and the dipole are unchecked. About a fifth of the library was added after this comparison: most of its magnets, ordered alloys and semimetals, every crystal of over 24 atoms, and those with Pr, Nd or a noble gas.", "properties": {"valence offset": {"bar": "missed, with a mean error in a change of 0.92 eV, against a bar of 0.35 and 1.76 for predicting no change", "least_change_taken_as_resolved": "0.95 eV"}, "conduction offset": {"bar": "missed, with a mean error in a change of 0.70 eV, against a bar of 0.35 and 1.42 for predicting no change", "least_change_taken_as_resolved": "0.95 eV"}}}, "warnings": ["Nothing tests how far the two crystals would react in time, or whether this interface could be grown. Other faces, endings or oxygen contents can give very different values."], "caution": "Some of these results are doubtful; see the notes after them.", "substrate": {"formula": "BiOF", "space_group": "P4/nmm", "lattice_lengths_A": [3.729, 3.729, 6.179], "face": "(001)", "cells_in_the_ending": 1, "outer_planes_before_relaxing": "F, Bi at 0.8 Å, O₂ at 2.1 Å", "on_the_relaxed_bare_face": "each element's outermost atom lies at a depth of 0.0 Å for F, 0.8 Å for Bi and 2.1 Å for O", "hse06_gap_eV": 4.09, "r2scan_rvv10_gap_without_spin_orbit_coupling_eV": 3.78, "spin_orbit_coupling_included": true, "bare_ionisation_energy_eV": 7.5, "bare_electron_affinity_eV": 3.41}, "film": {"formula": "SrTiO3", "space_group": "Pm-3m", "lattice_lengths_A": [3.902, 3.902, 3.902], "face": "(100)", "cells_in_the_ending": 1, "outer_planes_before_relaxing": "TiO₂, SrO at 2.0 Å", "on_the_relaxed_bare_face": "each element's outermost atom lies at a depth of 0.0 Å for O, 0.1 Å for Ti and 1.9 Å for Sr", "note": "The lattice lengths are the unstrained crystal's, and the bare levels the strained film's.", "hse06_gap_eV": 3.34, "r2scan_rvv10_gap_without_spin_orbit_coupling_eV": 2.27, "spin_orbit_coupling_included": true, "bare_ionisation_energy_eV": 7.09, "bare_electron_affinity_eV": 3.76}, "fit": "1 cell of SrTiO₃(100) on 1 of BiOF(001), with [001] along [100], in 13.9 Å² and 43 atoms; the film is strained by −4.4% and −4.4% in the plane and +3.2% along its normal", "values": {"valence_offset_eV": 0.95, "conduction_offset_eV": 0.2, "work_of_separation_J_per_m2": 1.55, "shortest_distance_across_A": 2.06, "interface_dipole_eV": 0.54, "alignment": "staggered (type II), with the lower conduction edge in BiOF and the higher valence edge in SrTiO₃"}, "standard_errors": {}, "definitions": {"valence_offset_eV": "The film's valence edge less the substrate's.", "conduction_offset_eV": "The film's conduction edge less the substrate's.", "work_of_separation_J_per_m2": "The energy to part the interface into two relaxed slabs, with the film still strained.", "shortest_distance_across_A": "The shortest distance between an atom of the substrate and one of the film.", "interface_dipole_eV": "How far joining raises the film's levels against the substrate's, from where a common vacuum level puts them."}, "search": ["the learned potential PET-MAD, with D3's dispersion, relaxed 32 placings of 2 pairs of endings, and has a work of separation of 1.65 J/m² for this one", "BiOF ends, before relaxing and in one cell of its face, in F, Bi at 0.8 Å, O₂ at 2.1 Å", "SrTiO₃ ends, before relaxing and in one cell of its face, in TiO₂, SrO at 2.0 Å"], "other_endings": ["in the same DFT with SrTiO₃ ending in SrO, TiO₂ at 2.0 Å, which ranks 0.44 J/m² behind: valence offset +1.66 eV, conduction offset +0.91 eV, dipole −1.42 eV and work of separation 1.11 J/m², with a bare ionisation energy of 4.42 eV for SrTiO₃ and Sr–F nearest across (its joined cell's furthest atom, of Sr, moved 0.17 Å; less sure, for a field in a slab and states deep in a bare slab's gap)"], "bonding": "shortest distance across 2.06 Å (Ti–F, the film's atom first); contacts within 1.17 times their covalent radii and 0.7 Å of both atoms' shortest: Ti–F 7.2 per nm² at 2.06 Å", "structure": {"cell_A": [[3.729, 0.0, 0.0], [0.0, 3.729, 0.0], [0.0, 0.0, 50.4]], "symbols": "F Bi O O Bi F F Bi O O Bi F F Bi O O Bi F Sr O Ti O O Sr O Ti O O Sr O Ti O O Sr O Ti O O Sr O Ti O O", "substrate_atoms": 18, "positions_from_the_learned_potential_A": [[2.0, 0.17, 6.93], [3.63, 1.75, 7.75], [3.71, 3.71, 9.06], [1.84, 1.85, 9.06], [1.82, 3.67, 10.35], [0.05, 1.94, 11.22], [1.86, 0.0, 13.1], [0.0, 1.86, 13.95], [0.0, 0.0, 15.25], [1.86, 1.86, 15.25], [1.86, 0.0, 16.55], [0.0, 1.86, 17.4], [1.9, 0.03, 19.29], [3.71, 1.84, 20.13], [3.73, 3.72, 21.43], [1.86, 1.86, 21.43], [1.86, 3.72, 22.72], [0.0, 1.86, 23.4], [1.87, 3.73, 43.32], [0.0, 1.86, 43.47], [0.0, 1.86, 41.5], [0.0, 3.73, 41.46], [1.87, 1.86, 41.46], [1.87, 3.73, 39.42], [0.0, 1.86, 39.45], [0.0, 1.86, 37.45], [0.0, 3.73, 37.45], [1.87, 1.86, 37.45], [1.87, 3.73, 35.44], [0.0, 1.86, 35.44], [0.0, 1.86, 33.42], [0.0, 3.73, 33.42], [1.87, 1.86, 33.42], [1.87, 3.73, 31.41], [0.0, 1.86, 31.41], [0.0, 1.86, 29.41], [0.0, 3.73, 29.41], [1.87, 1.86, 29.41], [1.87, 3.72, 27.35], [0.0, 1.86, 27.4], [0.0, 1.86, 25.47], [0.01, 3.73, 25.4], [1.87, 1.86, 25.4]], "relaxed_positions_A": [[2.0, 0.17, 6.93], [3.63, 1.75, 7.75], [3.71, 3.71, 9.06], [1.84, 1.85, 9.06], [1.82, 3.67, 10.35], [0.05, 1.94, 11.22], [1.86, 0.0, 13.1], [0.0, 1.86, 13.95], [0.0, 0.0, 15.25], [1.86, 1.86, 15.25], [1.86, 0.0, 16.55], [0.0, 1.86, 17.4], [1.88, 0.01, 19.29], [3.72, 1.85, 20.14], [3.73, 3.72, 21.43], [1.86, 1.86, 21.43], [1.86, 3.72, 22.72], [0.0, 1.86, 23.39], [1.87, 3.73, 43.32], [0.0, 1.86, 43.47], [0.0, 1.86, 41.49], [0.0, 3.73, 41.46], [1.87, 1.86, 41.46], [1.87, 3.73, 39.42], [0.0, 1.86, 39.44], [0.0, 1.86, 37.45], [0.0, 3.73, 37.45], [1.87, 1.86, 37.45], [1.87, 3.73, 35.43], [0.0, 1.86, 35.43], [0.0, 1.86, 33.42], [0.0, 3.73, 33.42], [1.87, 1.86, 33.42], [1.87, 3.73, 31.4], [0.0, 1.86, 31.4], [0.0, 1.86, 29.41], [0.0, 3.73, 29.4], [1.87, 1.86, 29.4], [1.87, 3.73, 27.34], [0.0, 1.86, 27.39], [0.0, 1.86, 25.46], [0.0, 3.73, 25.39], [1.87, 1.86, 25.39]], "largest_force_eV_per_A": 0.079}, "notes_on_the_results": {"warnings": ["The slab of SrTiO₃ carries a field, by which its levels are put 0.20 eV higher at the interface than in its middle. The values are less sure for that.", "In the slab of SrTiO₃, the elements' potentials have shifted from the bulk's by amounts that differ by 0.54 eV, and their mean places its edges.", "The comparison with measurements had no search of the whole zone, and took every spin–orbit shift from r²SCAN, so it doesn't test how the edges of BiOF are found here."]}, "run_times": ["structure search with the learned potential PET-MAD and D3 (43 atoms): 182 s on 16 vCPUs (AMD EPYC).", "r²SCAN+rVV10 potentials and edges of a bulk crystal in our DFT code, 2 runs (5 to 6 atoms): 4 s each on 16 vCPUs (AMD EPYC).", "HSE06 band edges of a bulk crystal in our DFT code, 2 runs (5 to 6 atoms): 5 to 6 s each on 16 vCPUs (AMD EPYC, Intel Xeon).", "r²SCAN+rVV10 relaxation of a slab in our DFT code, 5 runs (18 to 43 atoms): 22 to 98 s each on 16 vCPUs (AMD EPYC, Intel Xeon).", "r²SCAN+rVV10 single point of a slab in our DFT code, 5 runs (18 to 43 atoms): 7 to 44 s each on 16 vCPUs (AMD EPYC).", "HSE06 band edges of BiOF, at listed points and over the zone, in our DFT code (6 atoms): 12 s on 16 vCPUs (AMD EPYC).", "HSE06 band edges of BiOF over the zone, without and with spin–orbit coupling, each started from r²SCAN, in our DFT code (6 atoms): 38 s on 16 vCPUs (Intel Xeon).", "HSE06 band edges of SrTiO₃, at listed points and over the zone, in our DFT code (5 atoms): 12 s on 16 vCPUs (Intel Xeon)."]}